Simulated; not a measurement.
{"formula": "BaZnP2", "space_group": "I4/mmm", "property": "Bader charges", "method": {"name": "r²SCAN, with Bader's analysis of the density", "program": "our DFT code", "known_error": "In our tests on over 100 crystals, our DFT code's and VASP's mean charges of an element differed by 0.01 e in the median, and by about 0.3 e at most, in perchlorates, where our DFT code's match a calculation with all the electrons."}, "notes": ["Sites are numbered by element in the order of the structure's list, and are given only where an element's atoms differ by 0.05 e or more.", "A Bader charge is not an oxidation state: in a salt it's usually smaller, and in an alloy it also counts how the atoms share the space.", "Our own script averages the atoms' charges, and gives any maximum of the density on a bond between two like atoms of a non-metal or metalloid to those atoms.", "Electrons between the atoms, as in an electride, count as an atom's unless the density has a maximum there."], "structure": {"cell": {"a": 3.963, "c": 23.203}, "sites": [["Ba", "4e", 0, 0, 0.1113], ["Zn", "4d", 0, 0.5, 0.25], ["P", "4c", 0, 0.5, 0], ["P", "4e", 0, 0, 0.3124]], "relaxed_in": "r²SCAN", "starting_structure": "a guess, made by putting other elements into another crystal's structure, and relaxing or resizing it with learned potentials"}, "values": {"mean_charges_e": {"Ba": 1.33, "Zn": 0.6, "P": -0.96}, "charges_of_unlike_sites_e": {"P1": -0.63, "P2": -1.29}, "mean_basin_volumes_Å3": {"Ba": 25.8, "Zn": 13.0, "P": 26.1}}, "ground_state": {"method": "r²SCAN", "program": "our DFT code", "energy_above_hull_meV_per_atom": 165, "magnetic_order": "none"}, "run_times": {"this_property": ["Our DFT code, r²SCAN single point with Bader charges (8 atoms, 675 k-points): 20 s on 4 vCPUs (AMD EPYC)."]}}